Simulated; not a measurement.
{"formula": "Lu3GaSe2", "space_group": "Immm", "property": "relaxed structure and formation energy", "method": {"name": "r²SCAN", "program": "dft", "known_error": "On compounds other than oxides and halides in our tests, it missed measured formation enthalpies by 0.06 eV per atom and volumes by 1.6% on average. Its competing phases and elements may have used any of our builds. Put on one zero, their energies agreed within 0.13 meV per atom in nine of ten, but about one magnetic run in fifty ended in another state."}, "notes": ["A learned potential took the relaxation's first steps, and DFT finished it. No distortion of lower symmetry was looked for, except any that an order of spins or orbitals brings, so the crystal may be unstable against one.", "The hull is built from a list of measured and predicted phases of these elements, in the same method. Most of those were relaxed by a learned potential and then loosely by DFT, which in a few left the potential's cell as it was.", "The states at the Fermi level are averaged over about 0.1 eV.", "A label such as Lu1 counts that element's sites, in the structure's order.", "The formation energy is relative to hcp Lu (ferromagnetic in r²SCAN, unlike the real metal; the moments lower that metal by about 25 meV per Lu atom), α-Ga and trigonal Se.", "Our list of phases has no other structure of this formula, so none was compared."], "values": {"formation_energy_eV_per_atom": -1.49, "energy_above_hull_meV_per_atom": 0, "cohesive_energy_eV_per_atom": 4.97, "band_gap_eV": 0.0, "states_at_fermi_level_per_eV_per_atom": 0.18, "unenhanced_sommerfeld_coefficient_mJ_per_K2_per_mol_of_atoms": 0.42, "density_g_per_cm3": 9.1, "volume_Å3_per_atom": 22.88, "magnetic_order": "none", "dimensions_of_bonding": 3, "is_polar": false, "nearest_neighbours_Å": {"Lu–Ga": 2.79, "Lu–Se": 2.84}, "neighbours": {"Lu1": "2 Ga at 2.84 Å and 4 Se at 2.88 Å", "Lu2": "2 Ga at 2.79 Å and 4 Se (2 at 2.84 and 2 at 2.86 Å)", "Ga": "6 Lu (4 at 2.79 and 2 at 2.84 Å) [octahedron]", "Se": "6 Lu (2 at 2.84, 2 at 2.86 and 2 at 2.88 Å) [SeLu₆ octahedron, angles 86 to 94°]"}, "shortest_distances_of_other_pairs_Å": {"Lu–Lu": 3.91, "Ga–Ga": 3.91}, "lowest_mixture_of_other_formulas": [{"formula": "Lu2GaSe", "space_group": "Cmcm", "share_of_atoms": 0.667, "formation_energy_eV_per_atom": -1.303, "structure_is_by_analogy": true}, {"formula": "Lu5Se6", "space_group": "C2/m", "share_of_atoms": 0.262, "formation_energy_eV_per_atom": -1.969, "structure_is_by_analogy": true}, {"formula": "Lu2Se", "space_group": "P4/nmm", "share_of_atoms": 0.071, "formation_energy_eV_per_atom": -1.207, "structure_is_by_analogy": true}], "energy_above_that_mixture_meV_per_atom": -19}, "structure": {"cell": {"a": 3.915, "b": 5.674, "c": 12.364}, "sites": [["Lu", "2a", 0, 0, 0], ["Lu", "4i", 0, 0, 0.3392], ["Ga", "2d", 0.5, 0, 0.5], ["Se", "4j", 0.5, 0, 0.1707]], "relaxed_in": "r²SCAN", "before_relaxation": {"source": "a guess, made by putting other elements into another crystal's structure, and relaxing or resizing it with learned potentials", "space_group": "Immm", "cell": {"a": 3.906, "b": 5.642, "c": 12.344}, "sites": [["Lu", "2a", 0, 0, 0], ["Lu", "4i", 0, 0, 0.3381], ["Ga", "2d", 0.5, 0, 0.5], ["Se", "4j", 0.5, 0, 0.1687]]}}, "notes_on_the_results": {"notes": ["Through its 4 Se, Lu1 shares edges with 4 Lu, and corners with 12 Lu (Lu–Se–Lu 88 to 180°). Through its 4 Se, Lu2 shares edges with 5 Lu, and corners with 10 Lu (Lu–Se–Lu 86 to 180°). That count leaves out Ga.", "The relaxed crystal is itself among the listed phases, one built by analogy with a form of Y₃GaSe₂.", "No lower state came from starting with parallel spins.", "Its electrons could fill whole bands, but these overlap the next by at least 1.35 eV."]}, "run_times": {"relaxation_and_ground_state": ["The learned potential PET-MAD, first guess at the structure, which DFT may not use (6 atoms): 9 s on 4 vCPUs (AMD EPYC).", "r²SCAN single point, 5 runs (6 atoms): from 4 s (240 k-points, light settings) to 11 s (648 k-points) on 4 vCPUs (AMD EPYC), summing to 35 s.", "r²SCAN relaxation (6 atoms, 320 k-points, 5 steps): 11 s on 4 vCPUs (AMD EPYC).", "r²SCAN single point with band energies (6 atoms, 320 k-points, bands at 249 k-points): 5 s on 16 vCPUs (AMD EPYC).", "Together these used 5.0 vCPU-minutes."]}}